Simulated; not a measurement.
{"material": "I4₁/amd ZrSiO₄(110) on Fm-3m NaF(100)", "family": "junctions of semiconductors and insulators", "design": {"substrate": "NaF", "film": "ZrSiO4", "fit": 1}, "method": "One abrupt interface between two stoichiometric slabs in vacuum, at 0 K, with the film strained to the substrate. Indices are on the axes of each space group's standard setting. Each crystal was relaxed beforehand in r²SCAN+rVV10 in VASP. The learned potential PET-MAD ranked its faces and endings, and with D3 chose the arrangement, and but for magnetic metals and some other magnets set the film's thinning and inner displacements and each slab's far face, which DFT holds as they are. r²SCAN+rVV10 in our DFT code (PAW, 480 eV, dipole correction) relaxed up to 6 Å on each side of the interface, and the same atoms of each slab alone, for up to three pairs of endings. The values are those of the pair with the highest work of separation less the cost of its two cuts, which is the potential's less what the bare slabs gain in DFT. Band edges are those of the unstrained bulk crystals in HSE06, plus any spin–orbit shift from r²SCAN in VASP, lined up by the atoms' potentials in each slab's middle, and followed to the interface along any field there.", "check_against_measurements": {"summary": "The valence offsets were compared with published measurements on 103 pairs, whatever face was measured, and the conduction offsets on 40, many of them derived from measured gaps. They were 0.91 and 0.93 eV off (root mean square). Half of the valence offsets were within 0.38 eV, but 19 missed by over 1 eV, and the worst by 3.9 eV. Sorted afterwards, those with a face that is said to be made neutral by a partly filled plane, or with a warning of a field, did no better than predicting no change, and those with a gap of over 6 eV were about 1.2 eV off. The work and the dipole are unchecked. About a fifth of the library was added after this comparison: most of its magnets, ordered alloys and semimetals, every crystal of over 24 atoms, and those with Pr, Nd or a noble gas.", "properties": {"valence offset": {"bar": "missed, with a mean error in a change of 0.92 eV, against a bar of 0.35 and 1.76 for predicting no change", "least_change_taken_as_resolved": "0.95 eV"}, "conduction offset": {"bar": "missed, with a mean error in a change of 0.70 eV, against a bar of 0.35 and 1.42 for predicting no change", "least_change_taken_as_resolved": "0.95 eV"}}}, "known_limit": "Our DFT code often warns that a k-mesh, which is shifted off Γ, lacks the crystal's symmetry. For 107 bulk crystals with that warning, the HSE06 gaps were within 0.1 eV of VASP's. Its effect on the slabs is untested.", "warnings": ["Nothing tests how far the two crystals would react in time, or whether this interface could be grown. Other faces, endings or oxygen contents can give very different values."], "caution": "Some of these results are doubtful; see the notes after them.", "substrate": {"formula": "NaF", "space_group": "Fm-3m", "lattice_lengths_A": [4.546, 4.546, 4.546], "face": "(100)", "cells_in_the_ending": 1, "outer_planes_before_relaxing": "NaF, NaF at 2.3 Å", "on_the_relaxed_bare_face": "each element's outermost atom lies at a depth of 0.0 Å for F and 0.0 Å for Na", "hse06_gap_eV": 8.84, "r2scan_rvv10_gap_without_spin_orbit_coupling_eV": 7.39, "spin_orbit_coupling_included": false, "bare_ionisation_energy_eV": 8.34, "bare_electron_affinity_eV": -0.49}, "film": {"formula": "ZrSiO4", "space_group": "I4_1/amd", "lattice_lengths_A": [6.605, 6.605, 5.99], "face": "(110)", "cells_in_the_ending": 1, "outer_planes_before_relaxing": "O₂, ZrSi at 0.9 Å, O₂ at 1.7 Å, O₂ at 2.3 Å", "on_the_relaxed_bare_face": "each element's outermost atom lies at a depth of 0.0 Å for O, 0.8 Å for Si and 1.0 Å for Zr", "note": "The lattice lengths are the unstrained crystal's, and the bare levels the strained film's.", "hse06_gap_eV": 6.49, "r2scan_rvv10_gap_without_spin_orbit_coupling_eV": 5.27, "spin_orbit_coupling_included": true, "bare_ionisation_energy_eV": 9.2, "bare_electron_affinity_eV": 2.71}, "fit": "3 cells of ZrSiO₄(110) on 8 of NaF(100), with [1-10] along [010], in 82.7 Å² and 272 atoms; the film is strained by +1.2% and −2.7% in the plane and +1.3% along its normal", "values": {"valence_offset_eV": 1.1, "conduction_offset_eV": -1.24, "work_of_separation_J_per_m2": 0.56, "shortest_distance_across_A": 2.01, "interface_dipole_eV": 1.96, "alignment": "straddling (type I), with the lower conduction edge in ZrSiO₄ and the higher valence edge in ZrSiO₄"}, "standard_errors": {}, "definitions": {"valence_offset_eV": "The film's valence edge less the substrate's.", "conduction_offset_eV": "The film's conduction edge less the substrate's.", "work_of_separation_J_per_m2": "The energy to part the interface into two relaxed slabs, with the film still strained.", "shortest_distance_across_A": "The shortest distance between an atom of the substrate and one of the film.", "interface_dipole_eV": "How far joining raises the film's levels against the substrate's, from where a common vacuum level puts them."}, "search": ["the learned potential PET-MAD, with D3's dispersion, relaxed 32 placings, and has a work of separation of 0.67 J/m² for this one", "NaF ends, before relaxing and in one cell of its face, in NaF, NaF at 2.3 Å", "ZrSiO₄ ends, before relaxing and in one cell of its face, in O₂, ZrSi at 0.9 Å, O₂ at 1.7 Å, O₂ at 2.3 Å"], "other_endings": [], "bonding": "shortest distance across 2.01 Å (Zr–F, the film's atom first); contacts within 1.17 times their covalent radii and 0.7 Å of both atoms' shortest: Zr–F 2.4 per nm² at 2.01–2.09 Å, O–Na 7.3 per nm² at 2.26–2.46 Å, Si–Na 1.2 per nm² at 3.11 Å", "structure": {"cell_A": [[-6.429, 6.429, 0.0], [-3.214, -9.643, 0.0], [0.0, 0.0, 50.4]], "symbols": "Na F Na F Na F Na F Na F Na F Na F Na F Na F Na F Na F Na F Na F Na F Na F Na F Na F Na F Na F Na F Na F Na F Na F Na F Na F Na F Na F Na F Na F Na F Na F Na F Na F Na F Na F Na F Na F Na F Na F Na F Na F Na F Na F Na F Na F Na F Na F Na F Na F Na F Na F Na F Na F Na F Na F Na F Na F Na F Na F Na F Na F Na F Na F Na F O O Zr Si O O O O Zr Si O O O O Zr Si O O O O Zr Si O O O O Zr Si O O O O Zr Si O O O O Zr Si O O O O Zr Si O O O O Zr Si O O O O Zr Si O O O O Zr Si O O O O Zr Si O O O O Zr Si O O O O Zr Si O O O O Zr Si O O O O Zr Si O O O O Zr Si O O O O Zr Si O O O O Zr Si O O O O Zr Si O O O O Zr Si O O O O Zr Si O O O O Zr Si O O O O Zr Si O O", "substrate_atoms": 128, "positions_from_the_learned_potential_A": [[-4.82, -1.61, 6.78], [-6.43, -3.22, 6.74], [-3.21, 0.0, 9.05], [-4.81, -1.6, 9.06], [-4.82, -1.61, 11.35], [-6.43, -0.0, 11.35], [-6.43, -3.21, 13.62], [-4.82, -1.61, 13.62], [-4.82, -1.61, 15.89], [-3.21, -3.21, 15.89], [-6.43, -3.23, 18.21], [-4.83, -1.6, 18.16], [-4.84, -1.61, 20.38], [-6.39, -3.21, 20.62], [-6.52, -3.39, 22.99], [-5.19, -0.43, 24.56], [-4.82, 1.6, 6.78], [-6.43, -0.0, 6.74], [-6.42, -6.43, 9.05], [-4.81, 1.61, 9.06], [-4.82, 1.61, 11.35], [-6.43, 3.21, 11.35], [-6.43, 0.0, 13.62], [-4.82, 1.61, 13.62], [-4.82, 1.61, 15.89], [-3.21, -0.0, 15.89], [-6.45, 0.0, 18.18], [-4.81, 1.6, 18.17], [-4.82, 1.61, 20.4], [-6.41, -0.02, 20.48], [-6.49, 0.21, 22.88], [-4.8, 1.6, 22.54], [-4.82, 4.82, 6.78], [-6.43, 3.21, 6.74], [-6.42, -3.21, 9.05], [-8.03, -4.82, 9.06], [-4.82, 4.82, 11.35], [-6.43, 6.43, 11.35], [-6.43, 3.21, 13.62], [-4.82, 4.82, 13.62], [-4.82, 4.82, 15.89], [-3.21, 3.21, 15.89], [-6.42, 3.22, 18.18], [-8.03, -4.82, 18.2], [-4.83, 4.83, 20.54], [-6.45, 3.24, 20.48], [-6.35, 3.08, 22.83], [-5.0, 4.79, 22.82], [-8.04, 1.6, 6.78], [-3.21, -6.43, 6.74], [-6.42, 3.22, 9.05], [-8.03, 1.61, 9.06], [-8.04, 1.61, 11.35], [-3.21, -3.21, 11.35], [-3.21, -6.43, 13.62], [-1.61, -4.82, 13.62], [-1.61, -4.82, 15.89], [-6.43, -0.0, 15.89], [-3.22, -6.44, 18.18], [-8.03, 1.62, 18.17], [-1.63, -4.79, 20.43], [-3.2, -6.44, 20.42], [-3.19, -6.48, 22.65], [-1.66, -4.74, 22.61], [-1.61, -1.61, 6.78], [-3.21, -3.22, 6.74], [-9.64, -3.21, 9.05], [-1.6, -1.6, 9.06], [-1.61, -1.61, 11.35], [-3.21, -0.0, 11.35], [-3.21, -3.21, 13.62], [-1.61, -1.61, 13.62], [-1.61, -1.61, 15.89], [-6.43, 3.21, 15.89], [-3.22, -3.22, 18.18], [-1.61, -1.6, 18.16], [-1.6, -1.6, 20.4], [-3.23, -3.13, 20.48], [-3.27, -3.63, 23.67], [-2.6, -1.56, 24.45], [-1.61, 1.6, 6.78], [-3.21, -0.0, 6.74], [-3.21, -6.43, 9.05], [-4.81, -8.03, 9.06], [-1.61, 1.61, 11.35], [-3.21, 3.21, 11.35], [-3.21, 0.0, 13.62], [-1.61, 1.61, 13.62], [-1.61, 1.61, 15.89], [-0.0, -0.0, 15.89], [-3.21, -0.0, 18.18], [-1.62, 1.59, 18.17], [-1.59, 1.57, 20.45], [-3.22, -0.07, 20.59], [-3.21, 0.25, 23.07], [-4.7, -8.12, 22.63], [-4.82, -4.82, 6.78], [-6.43, -6.43, 6.74], [-3.21, -3.21, 9.05], [-4.81, -4.82, 9.06], [-4.82, -4.82, 11.35], [-6.43, -3.21, 11.35], [-3.21, 3.21, 13.62], [-4.82, -4.82, 13.62], [-4.82, -4.82, 15.89], [-3.21, -6.43, 15.89], [-6.42, -6.42, 18.19], [-4.82, -4.81, 18.2], [-4.79, -4.81, 20.54], [-6.41, -6.42, 20.47], [-3.2, 3.11, 22.76], [-4.86, -4.95, 22.84], [-8.04, -1.61, 6.78], [-9.64, -3.22, 6.74], [-6.42, 0.0, 9.05], [-8.03, -1.6, 9.06], [-8.04, -1.61, 11.35], [-3.21, -6.43, 11.35], [0.0, 0.0, 13.62], [-8.04, -1.61, 13.62], [-8.04, -1.61, 15.89], [-6.43, -3.21, 15.89], [-9.63, -3.21, 18.18], [-8.02, -1.62, 18.19], [-8.03, -1.63, 20.52], [-6.43, 6.4, 20.46], [-9.36, -2.91, 23.41], [-7.83, -1.5, 22.77], [-5.22, 0.05, 43.65], [-2.56, -2.04, 43.66], [-3.36, -3.67, 42.63], [-1.21, -1.52, 42.86], [-6.56, 0.92, 41.9], [-1.23, -2.89, 41.89], [-5.1, 2.99, 41.2], [-2.68, -4.97, 41.2], [-7.11, 2.23, 40.36], [-3.89, -0.99, 40.34], [-6.32, 4.19, 39.47], [-7.89, 0.26, 39.48], [-2.0, -3.49, 38.86], [-5.78, 1.51, 38.86], [-1.21, -1.52, 37.99], [-3.36, -3.67, 37.99], [-3.19, -2.31, 37.12], [-4.59, 0.33, 37.12], [-7.27, 0.86, 36.49], [-6.94, 3.58, 36.49], [-3.89, -0.99, 35.62], [-7.11, 2.22, 35.62], [-2.04, -4.37, 34.75], [-5.75, 2.39, 34.75], [-5.21, -0.29, 34.13], [-2.58, -1.69, 34.13], [-4.43, 1.69, 33.26], [-1.21, -1.52, 33.26], [-6.41, 0.91, 32.38], [-1.38, -2.89, 32.39], [-5.13, 3.01, 31.76], [-2.66, -4.99, 31.76], [-7.11, 2.22, 30.89], [-3.89, -0.99, 30.89], [-6.32, 4.2, 30.01], [-7.89, 0.26, 30.0], [-2.03, -3.45, 29.41], [-5.77, 1.49, 29.38], [-1.25, -1.49, 28.5], [-3.38, -3.6, 28.52], [-3.22, -2.27, 27.61], [-4.55, 0.26, 27.63], [-7.15, 0.85, 26.98], [-7.03, 3.56, 27.06], [-5.0, 4.33, 26.3], [-7.13, 2.23, 26.07], [-2.08, -4.66, 25.29], [-5.88, 2.77, 25.15], [-4.15, -5.3, 43.65], [-7.91, -0.97, 43.66], [-8.71, -2.6, 42.63], [-6.57, -0.45, 42.86], [-5.49, -4.44, 41.9], [-6.59, -1.82, 41.89], [-4.03, -2.37, 41.2], [-8.04, -3.89, 41.2], [-6.04, -3.13, 40.36], [-2.82, -6.35, 40.34], [-5.25, -1.16, 39.47], [-6.82, -5.1, 39.48], [-7.36, -2.42, 38.86], [-4.71, -3.84, 38.86], [-6.57, -0.45, 37.99], [-8.71, -2.6, 37.99], [-8.55, -1.24, 37.12], [-3.52, -5.03, 37.12], [-6.2, -4.49, 36.49], [-5.87, -1.77, 36.49], [-2.82, -6.35, 35.62], [-6.03, -3.13, 35.62], [-7.4, -3.3, 34.75], [-4.67, -2.97, 34.75], [-4.14, -5.65, 34.13], [-7.93, -0.62, 34.13], [-3.35, -3.67, 33.26], [-6.57, -0.45, 33.26], [-5.34, -4.45, 32.38], [-6.73, -1.81, 32.39], [-4.06, -2.35, 31.76], [-8.01, -3.92, 31.76], [-6.04, -3.13, 30.89], [-2.82, -6.35, 30.89], [-5.25, -1.17, 30.02], [-6.82, -5.11, 30.02], [-7.35, -2.44, 29.41], [-4.74, -3.81, 29.38], [-6.52, -0.49, 28.5], [-8.71, -2.61, 28.56], [-8.54, -1.23, 27.7], [-3.52, -5.01, 27.71], [-6.18, -4.56, 27.03], [-6.01, -1.82, 26.97], [-3.89, -0.98, 25.99], [-6.08, -3.2, 26.08], [-7.46, -3.64, 25.25], [-4.75, -2.97, 25.22], [-6.29, 5.41, 43.65], [-3.63, 3.31, 43.66], [-4.43, 1.69, 42.63], [-5.5, -5.81, 42.86], [-1.2, -0.15, 41.9], [-5.52, -7.18, 41.89], [-2.96, -7.73, 41.2], [-3.76, 0.39, 41.2], [-1.75, 1.15, 40.36], [-4.96, 4.37, 40.34], [-4.18, -6.52, 39.47], [-2.54, -0.81, 39.48], [-3.07, 1.87, 38.86], [-3.64, -9.2, 38.86], [-5.5, -5.81, 37.99], [-4.43, 1.69, 37.99], [-4.26, 3.05, 37.12], [-8.88, -3.96, 37.12], [-1.91, -0.21, 36.49], [-4.8, -7.13, 36.49], [-4.96, 4.37, 35.62], [-1.75, 1.15, 35.62], [-3.11, 0.99, 34.75], [-3.6, -8.32, 34.75], [-6.28, 5.07, 34.13], [-6.86, -5.97, 34.13], [-8.71, -2.6, 33.26], [-5.5, -5.81, 33.26], [-1.05, -0.17, 32.38], [-5.66, -7.17, 32.39], [-2.98, -7.71, 31.76], [-3.73, 0.37, 31.76], [-1.75, 1.15, 30.89], [-4.96, 4.37, 30.89], [-4.18, -6.51, 30.03], [-2.54, -0.8, 30.01], [-3.06, 1.85, 29.38], [-3.65, -9.19, 29.4], [-5.5, -5.81, 28.55], [-4.41, 1.62, 28.5], [-4.27, 3.0, 27.63], [-8.86, -3.98, 27.7], [-1.73, -0.19, 26.91], [-4.8, -7.08, 27.05], [-2.79, -6.33, 26.35], [-1.7, 1.23, 26.06], [-3.06, 1.0, 25.25], [-3.54, -7.94, 25.24]], "relaxed_positions_A": [[-4.82, -1.61, 6.78], [-6.43, -3.22, 6.74], [-3.21, 0.0, 9.05], [-4.81, -1.6, 9.06], [-4.82, -1.61, 11.35], [-6.43, 0.0, 11.35], [-6.43, -3.21, 13.62], [-4.82, -1.61, 13.62], [-4.82, -1.61, 15.89], [-3.21, -3.21, 15.89], [-6.43, -3.23, 18.21], [-4.83, -1.6, 18.16], [-4.83, -1.61, 20.38], [-6.39, -3.21, 20.61], [-6.51, -3.38, 23.01], [-5.22, -0.4, 24.6], [-4.82, 1.6, 6.78], [-6.43, -0.0, 6.74], [-6.42, -6.43, 9.05], [-4.81, 1.61, 9.06], [-4.82, 1.61, 11.35], [-6.43, 3.21, 11.35], [-6.43, 0.0, 13.62], [-4.82, 1.61, 13.62], [-4.82, 1.61, 15.89], [-3.21, 0.0, 15.89], [-6.44, 0.0, 18.18], [-4.81, 1.6, 18.17], [-4.81, 1.61, 20.4], [-6.4, -0.02, 20.48], [-6.47, 0.2, 22.86], [-4.79, 1.6, 22.54], [-4.82, 4.82, 6.78], [-6.43, 3.21, 6.74], [-6.42, -3.21, 9.05], [-8.03, -4.82, 9.06], [-4.82, 4.82, 11.35], [-6.43, 6.43, 11.35], [-6.43, 3.21, 13.62], [-4.82, 4.82, 13.62], [-4.82, 4.82, 15.89], [-3.21, 3.21, 15.89], [-6.42, 3.22, 18.18], [-8.03, -4.82, 18.2], [-4.83, 4.83, 20.54], [-6.45, 3.24, 20.48], [-6.34, 3.07, 22.83], [-4.99, 4.79, 22.82], [-8.04, 1.6, 6.78], [-3.21, -6.43, 6.74], [-6.42, 3.22, 9.05], [-8.03, 1.61, 9.06], [-8.04, 1.61, 11.35], [-3.21, -3.21, 11.35], [-3.21, -6.43, 13.62], [-1.61, -4.82, 13.62], [-1.61, -4.82, 15.89], [-6.43, 0.0, 15.89], [-3.21, -6.44, 18.18], [-8.03, 1.62, 18.17], [-1.63, -4.79, 20.43], [-3.2, -6.44, 20.43], [-3.19, -6.47, 22.67], [-1.65, -4.75, 22.61], [-1.61, -1.61, 6.78], [-3.21, -3.22, 6.74], [-9.64, -3.21, 9.05], [-1.6, -1.6, 9.06], [-1.61, -1.61, 11.35], [-3.21, 0.0, 11.35], [-3.21, -3.21, 13.62], [-1.61, -1.61, 13.62], [-1.61, -1.61, 15.89], [-6.43, 3.21, 15.89], [-3.22, -3.22, 18.17], [-1.61, -1.6, 18.16], [-1.59, -1.6, 20.39], [-3.23, -3.14, 20.47], [-3.26, -3.62, 23.66], [-2.61, -1.55, 24.46], [-1.61, 1.6, 6.78], [-3.21, -0.0, 6.74], [-3.21, -6.43, 9.05], [-4.81, -8.03, 9.06], [-1.61, 1.61, 11.35], [-3.21, 3.21, 11.35], [-3.21, 0.0, 13.62], [-1.61, 1.61, 13.62], [-1.61, 1.61, 15.89], [0.0, 0.0, 15.89], [-3.21, -0.0, 18.18], [-1.62, 1.59, 18.17], [-1.59, 1.57, 20.46], [-3.21, -0.08, 20.58], [-3.21, 0.26, 23.08], [-4.7, -8.11, 22.63], [-4.82, -4.82, 6.78], [-6.43, -6.43, 6.74], [-3.21, -3.21, 9.05], [-4.81, -4.82, 9.06], [-4.82, -4.82, 11.35], [-6.43, -3.21, 11.35], [-3.21, 3.21, 13.62], [-4.82, -4.82, 13.62], [-4.82, -4.82, 15.89], [-3.21, -6.43, 15.89], [-6.41, -6.42, 18.19], [-4.82, -4.81, 18.2], [-4.78, -4.81, 20.54], [-6.41, -6.42, 20.47], [-3.2, 3.11, 22.77], [-4.86, -4.94, 22.82], [-8.04, -1.61, 6.78], [-9.64, -3.22, 6.74], [-6.42, 0.0, 9.05], [-8.03, -1.6, 9.06], [-8.04, -1.61, 11.35], [-3.21, -6.43, 11.35], [0.0, 0.0, 13.62], [-8.04, -1.61, 13.62], [-8.04, -1.61, 15.89], [-6.43, -3.21, 15.89], [-9.63, -3.21, 18.18], [-8.02, -1.62, 18.19], [-8.03, -1.63, 20.52], [-6.42, 6.4, 20.44], [-9.37, -2.91, 23.42], [-7.84, -1.51, 22.77], [-5.22, 0.05, 43.65], [-2.56, -2.04, 43.66], [-3.36, -3.67, 42.63], [-1.22, -1.52, 42.86], [-6.56, 0.92, 41.91], [-1.24, -2.89, 41.89], [-5.11, 2.99, 41.2], [-2.69, -4.97, 41.2], [-7.11, 2.23, 40.36], [-3.9, -0.99, 40.34], [-6.32, 4.2, 39.47], [-7.9, 0.26, 39.48], [-2.0, -3.49, 38.86], [-5.79, 1.52, 38.86], [-1.22, -1.52, 37.99], [-3.36, -3.67, 37.99], [-3.2, -2.31, 37.12], [-4.6, 0.33, 37.12], [-7.27, 0.86, 36.49], [-6.95, 3.58, 36.5], [-3.9, -0.99, 35.62], [-7.11, 2.23, 35.62], [-2.04, -4.37, 34.75], [-5.75, 2.39, 34.75], [-5.21, -0.29, 34.13], [-2.58, -1.69, 34.13], [-4.43, 1.69, 33.26], [-1.22, -1.52, 33.26], [-6.41, 0.91, 32.39], [-1.38, -2.88, 32.39], [-5.13, 3.01, 31.76], [-2.66, -4.99, 31.76], [-7.11, 2.23, 30.89], [-3.9, -0.99, 30.89], [-6.33, 4.2, 30.01], [-7.89, 0.25, 30.01], [-2.03, -3.46, 29.41], [-5.77, 1.5, 29.38], [-1.26, -1.49, 28.5], [-3.38, -3.6, 28.52], [-3.22, -2.27, 27.61], [-4.55, 0.26, 27.64], [-7.14, 0.84, 26.98], [-7.03, 3.56, 27.06], [-5.0, 4.34, 26.29], [-7.14, 2.23, 26.07], [-2.09, -4.65, 25.31], [-5.88, 2.77, 25.15], [-4.15, -5.3, 43.65], [-7.92, -0.97, 43.66], [-8.72, -2.6, 42.63], [-6.58, -0.45, 42.86], [-5.49, -4.43, 41.91], [-6.59, -1.82, 41.89], [-4.03, -2.37, 41.2], [-8.05, -3.89, 41.2], [-6.04, -3.13, 40.36], [-2.82, -6.35, 40.34], [-5.25, -1.16, 39.47], [-6.83, -5.1, 39.48], [-7.36, -2.42, 38.86], [-4.72, -3.84, 38.86], [-6.57, -0.45, 37.99], [-8.72, -2.6, 37.99], [-8.55, -1.24, 37.12], [-3.52, -5.03, 37.12], [-6.2, -4.49, 36.49], [-5.88, -1.77, 36.5], [-2.83, -6.35, 35.62], [-6.04, -3.13, 35.62], [-7.4, -3.29, 34.75], [-4.68, -2.97, 34.75], [-4.14, -5.64, 34.13], [-7.94, -0.62, 34.13], [-3.36, -3.67, 33.26], [-6.57, -0.45, 33.26], [-5.34, -4.45, 32.39], [-6.74, -1.81, 32.39], [-4.06, -2.35, 31.76], [-8.02, -3.92, 31.76], [-6.04, -3.13, 30.89], [-2.82, -6.35, 30.89], [-5.25, -1.16, 30.02], [-6.82, -5.11, 30.02], [-7.36, -2.44, 29.43], [-4.75, -3.8, 29.38], [-6.53, -0.49, 28.5], [-8.71, -2.61, 28.57], [-8.54, -1.23, 27.71], [-3.53, -5.01, 27.72], [-6.18, -4.57, 27.01], [-6.01, -1.83, 26.99], [-3.9, -0.98, 26.0], [-6.09, -3.2, 26.08], [-7.47, -3.63, 25.26], [-4.77, -2.95, 25.2], [-6.3, 5.41, 43.65], [-3.63, 3.32, 43.66], [-4.43, 1.69, 42.63], [-5.5, -5.81, 42.86], [-1.2, -0.15, 41.91], [-5.52, -7.18, 41.89], [-2.96, -7.73, 41.2], [-3.76, 0.39, 41.2], [-1.75, 1.16, 40.36], [-4.97, 4.37, 40.34], [-4.18, -6.52, 39.47], [-2.54, -0.81, 39.48], [-3.08, 1.87, 38.86], [-3.65, -9.2, 38.86], [-5.5, -5.81, 37.99], [-4.43, 1.69, 37.99], [-4.27, 3.05, 37.12], [-8.88, -3.96, 37.12], [-1.92, -0.21, 36.49], [-4.8, -7.13, 36.5], [-4.97, 4.37, 35.62], [-1.75, 1.15, 35.62], [-3.11, 0.99, 34.75], [-3.61, -8.32, 34.75], [-6.29, 5.07, 34.13], [-6.86, -5.97, 34.13], [-8.72, -2.59, 33.26], [-5.5, -5.81, 33.26], [-1.05, -0.16, 32.39], [-5.67, -7.17, 32.39], [-2.99, -7.71, 31.76], [-3.73, 0.37, 31.76], [-1.75, 1.15, 30.89], [-4.97, 4.37, 30.89], [-4.19, -6.51, 30.03], [-2.54, -0.81, 30.01], [-3.07, 1.85, 29.39], [-3.65, -9.18, 29.4], [-5.51, -5.81, 28.55], [-4.41, 1.63, 28.51], [-4.26, 3.0, 27.64], [-8.86, -3.99, 27.71], [-1.73, -0.18, 26.92], [-4.8, -7.09, 27.06], [-2.8, -6.33, 26.35], [-1.71, 1.23, 26.07], [-3.08, 1.0, 25.26], [-3.55, -7.94, 25.24]], "largest_force_eV_per_A": 0.019}, "notes_on_the_results": {"warnings": ["The joined cell has rearranged, moving an atom of F in NaF by 2.3 Å, and another search could end elsewhere.", "The crystals have begun to react or mix, and the values include that. These atoms have lost at least half of their shortest bonds to their own crystal, and are bonded to the other: 2 F of NaF (from Na to Zr)."]}, "run_times": ["structure search with the learned potential PET-MAD and D3 (272 atoms): 1,027 s on 16 vCPUs (AMD EPYC).", "r²SCAN+rVV10 potentials and edges of a bulk crystal in our DFT code, 2 runs (2 to 12 atoms): 4 to 5 s each on 16 vCPUs (AMD EPYC).", "HSE06 band edges of a bulk crystal in our DFT code, 2 runs (2 to 12 atoms): 6 to 9 s each on 16 vCPUs (AMD EPYC).", "r²SCAN+rVV10 relaxation of a slab in our DFT code, 3 runs (128 to 272 atoms): 100 to 312 s each on 16 vCPUs (AMD EPYC).", "r²SCAN+rVV10 single point of a slab in our DFT code (272 atoms): 328 s on 60 vCPUs (Intel Xeon).", "r²SCAN+rVV10 single point of a slab in our DFT code, 2 runs (128 to 144 atoms): 153 to 162 s each on 16 vCPUs (AMD EPYC)."]}